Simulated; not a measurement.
{"formula": "CeMoN3", "space_group": "Pnma", "property": "orbital make-up of the electronic states", "method": {"name": "r²SCAN, with Löwdin's projections of the states", "program": "our DFT code", "known_error": "In our tests on 61 crystals, our DFT code and VASP agreed within 0.05 eV on a centre and 1 point on a share nine times in ten, but another choice of orbitals often changes a share by 10 to 60% of itself, and typically moves a centre by 0.1 eV, or by 0.3 for an early metal's d and 0.7 for a metal's p."}, "notes": ["Our DFT code projects the states on free atoms' orbitals, made orthogonal by Löwdin's method, and our own script averages over energy, so counts and shares are approximate.", "A shell's centre is the mean energy of the middle 80% of its filled states, over all its element's atoms, and its marks are the means around their 10% and 90% points. Its count includes its share of the bonds, so a formally empty shell has one too.", "What a shell has below the lowest energy that is counted, as in the 2s bands of N, O and F, is left out, so its count can be short.", "Energies are from the Fermi level, and states are counted down to −12 eV. A shell may have gaps between its marks, so its centre is a mean and needn't be a level. Weight in a distant band can pull a mark far out, and the centre too.", "Densities of states are of both spins, and are converged to about 5%, except beside narrow peaks and in dips. Those at the Fermi level are averaged over about 0.1 eV, so beside a steep edge they take in its tail.", "The rest of the states lies in shells that aren't named, such as most elements' outer s, or in no orbital, as between the atoms. Most metals' empty p shells aren't projected on, so their neighbours' counts and shares take in part of that weight.", "The d shell of Ce is wide enough to take in part of the neighbours' states, so its weight in the filled states and at the Fermi level can be too high.", "These states are calculated without spin–orbit coupling, which would split Ce 4f.", "The remaining notes are on the crystal's structure and ground state.", "r²SCAN leaves the 4f electron of trivalent Ce at the Fermi level, which can make an insulator a metal. A partly filled 4f shell has several states in r²SCAN, and a calculation can end in one that is up to 0.1 eV per atom above the lowest."], "values": {"filled_shells": {"Ce 5d": {"electrons_per_atom": 1.5, "centre_eV": -4.25, "lower_mark_eV": -6.1, "upper_mark_eV": -2.1}, "Ce 4f": {"electrons_per_atom": 1.0, "centre_eV": -1.84, "lower_mark_eV": -4.1, "upper_mark_eV": -0.1}, "Mo 4d": {"electrons_per_atom": 3.8, "centre_eV": -4.64, "lower_mark_eV": -6.5, "upper_mark_eV": -1.1}, "N 2p": {"electrons_per_atom": 3.9, "centre_eV": -3.79, "lower_mark_eV": -6.1, "upper_mark_eV": -1.7}}, "states_at_the_fermi_level_per_eV_per_atom": 0.51, "mean_states_per_eV_per_atom_in_ranges_from_the_fermi_level": {"−1.5 to 0 eV": 0.21, "−0.3 to 0 eV": 0.34, "0 to 0.3 eV": 1.02, "0 to 1.5 eV": 2.01}, "shares_at_the_fermi_level_percent": {"Ce 4f": 51, "Mo 4d": 31, "N 2p": 14, "Ce 5d": 3, "the rest": 1}, "states_at_the_fermi_level_per_eV_per_atom_of_its_element": {"Ce 5d": 0.072, "Ce 4f": 1.28, "Mo 4d": 0.78, "N 2p": 0.12}}, "structure": {"cell": {"a": 5.602, "b": 7.837, "c": 5.5}, "sites": [["Ce", "4c", 0.0497, 0.25, 0.4962], ["Mo", "4a", 0, 0, 0], ["N", "4c", 0.481, 0.25, 0.5784], ["N", "8d", 0.1979, 0.5407, 0.6969]], "relaxed_in": "r²SCAN", "starting_structure": "a guess, made by putting other elements into another crystal's structure, and relaxing or resizing it with learned potentials"}, "ground_state": {"method": "r²SCAN", "program": "our DFT code", "energy_above_hull_meV_per_atom": 0, "magnetic_order": "none"}, "notes_on_the_results": {"notes": ["Within 1.5 eV of the Fermi level the density of states, per eV and atom and averaged over about 0.1 eV, is highest (5.00) at +0.60 eV. It stays above half of that from +0.33 to +0.83 eV. Within 1.5 eV of the Fermi level it is lowest (0.039) at −1.10 eV."]}, "run_times": {"this_property": ["Our DFT code, r²SCAN single point with density of states (20 atoms, 245 k-points, 1,296-point k-mesh for the density of states): 85 s on 16 vCPUs (Intel Xeon)."]}}